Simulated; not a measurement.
{"property": "segregation of a dopant, solute or vacancy to a planar fault", "host": "W", "host_structure": "bcc", "fault": "coherent twin boundary on (1 1 2)", "guest": "interstitial O", "series": ["Interstitials at the coherent twin boundary on (1 1 2) in bcc W"], "definition": "A segregation energy is that of the cell with the guest at a site, less that with it at the reference, 6.5 Å from the fault's middle. A negative one means that the fault binds the guest. The crystal is mirrored across the boundary.", "method": "r²SCAN, with plane waves and PAW, in a fixed periodic cell of 168 sites, in which the faults lie 18 Å apart and the guest 9.0 Å from its images. The learned potential PET-MAD, which knows no charge, relaxed 20 starts, in the empty spheres near the fault and far from it. r²SCAN relaxed every atom from 5 starts, among them the potential's lowest forms, keeping each start's symmetry, with each grain's centre held sideways. The plane waves faded out smoothly about a cutoff of 540 eV, with Gaussian smearing of 0.2 eV, and energies are taken to zero width. It was relaxed on 4×4×1 k-points, and its energy is on 7×7×2. The DFT code's search for lower electronic states ran on each final structure, on the coarser mesh, and included magnetic ones. PBEsol and RPBE repeated the main sites as single points on r²SCAN's structures, at 510 and 510 eV. The structures were scaled by 0.995 for PBEsol and 1.009 for RPBE, which brings the pure host to that functional's own volume. There is no spin–orbit coupling, and no vibration or temperature. Neighbours are listed out to 3.35 Å, or to 1.22 times the nearest one's distance if that is more.", "known_errors": "These segregation energies haven't been checked against measurements. Wider or longer cells, or denser k-meshes, moved the energies of ten substitutional solutes in nonmagnetic elemental metals by 0.005 eV (5%) on average, and at most by 0.02. Larger cells weren't tried in compounds. A search with three times the starts and no symmetry changed one of 13 cases drawn at random, none of them an interstitial, by over 0.01 eV. That was Ni in TiN, by 0.06, which can leave its site in several directions. A metal's expansion is an estimate, corrected by the finer mesh's stress and a guessed stiffness, and can differ by 0.05 Å from its relaxed structure's.", "doubts": ["This cell is narrow for an interstitial's strain in a bcc metal, and no wider one was tried."], "segregation_energy_on_the_lowest_site_found_in_the_fault's_own_layers_eV": {"r2SCAN": -1.763, "PBEsol": -1.677, "RPBE": -1.548}, "agreement": "The methods agree on the sign. They span 0.215, or 13% of their mean size.", "sites": [{"height_ang": 0.0, "segregation_energy_eV": {"r2SCAN": -1.763, "PBEsol": -1.677, "RPBE": -1.548}, "r2SCAN": {"neighbours_ang": "2 W at 2.030, 1 W at 2.083, 2 W at 2.117, 1 W at 2.595, 1 W at 3.198", "bader_charge_e": -1.34, "segregation_on_the_coarser_mesh_eV": -1.752}}, {"height_ang": 0.0, "segregation_energy_eV": {"r2SCAN": -1.166}, "r2SCAN": {"neighbours_ang": "1 W at 1.955, 2 W at 1.962, 1 W at 2.014, 2 W at 2.956, 2 W at 2.988", "bader_charge_e": -1.29, "segregation_on_the_coarser_mesh_eV": -1.189}}, {"height_ang": -0.9, "segregation_energy_eV": {"r2SCAN": -0.698}, "r2SCAN": {"neighbours_ang": "1 W at 1.941, 1 W at 1.947, 2 W at 2.005, 1 W at 2.837, 1 W at 2.880, 1 W at 3.003, 1 W at 3.041", "bader_charge_e": -1.3, "segregation_on_the_coarser_mesh_eV": -0.7}}, {"height_ang": -3.74, "segregation_energy_eV": {"r2SCAN": -0.064}, "r2SCAN": {"neighbours_ang": "2 W at 1.933, 1 W at 2.035, 1 W at 2.043, 1 W at 2.584, 1 W at 2.611, 1 W at 3.193, 1 W at 3.227", "bader_charge_e": -1.32, "segregation_on_the_coarser_mesh_eV": -0.068}}, {"height_ang": -6.5, "role": "the reference", "stands_at_eV": 0.0, "r2SCAN": {"neighbours_ang": "2 W at 1.952, 2 W at 1.956, 1 W at 2.888, 1 W at 2.898, 1 W at 2.921, 1 W at 2.948", "bader_charge_e": -1.3}}], "relaxation_volume_at_the_reference_from_the_cell's_pressure_r2SCAN_ang3": 9.4, "clean_fault_r2SCAN": {"energy_mJ_per_m2": 827, "expansion_along_the_normal_ang": 0.09, "volume_for_each_site_ang3": 16.0}, "perfect_crystal_r2SCAN": {"space_group": "Im-3m (229)", "unstrained_cell_to_which_the_indices_refer": {"a_ang": 3.169, "b_ang": 3.169, "c_ang": 3.169, "alpha": 90.0, "beta": 90.0, "gamma": 90.0}, "bulk_modulus_at_fixed_shape_and_sites_GPa": 319}, "structures_r2SCAN": {"about": "The atoms are those nearest the guest, in Å from it, with z along the fault's normal.", "cell_ang": [[0.0, -8.963, 0.0], [8.233, 4.482, 0.0], [0.0, 0.0, 36.425]], "at_a_height_of_0.0_ang": ["O 0.000 0.000 0.000", "W -1.378 0.259 -1.468", "W -1.378 0.259 1.468", "W -0.296 -2.062 0.000", "W 1.553 0.247 -1.417", "W 1.553 0.247 1.417", "W -0.359 2.570 0.000", "W 2.468 -2.035 0.000", "W 0.566 -2.003 -2.661", "W 0.566 -2.003 2.661", "W 2.410 2.510 0.000", "W -3.079 -1.996 0.000", "W 0.564 2.487 -2.644", "W 0.564 2.487 2.644", "W -3.074 2.494 0.000", "W -0.357 0.249 -3.937", "W -0.357 0.249 3.937", "W -2.184 -1.990 -2.648", "W -2.184 -1.990 2.648", "W -2.191 2.491 -2.661", "W -2.191 2.491 2.661", "W -4.035 0.246 -1.384", "W -4.035 0.246 1.384", "W -1.262 -4.241 -1.370", "W -1.262 -4.241 1.370", "W 2.393 0.248 -3.960", "W 2.393 0.248 3.960", "W 3.312 -1.997 -2.649", "W 3.312 -1.997 2.649", "W 3.310 2.491 -2.647"], "at_the_reference": ["O 0.000 0.000 0.000", "W -0.536 -1.233 1.414", "W 1.493 1.256 -0.050", "W 0.511 -1.222 -1.440", "W -1.506 1.249 -0.003", "W 2.311 -1.126 1.316", "W 0.452 1.137 2.627", "W -2.330 -1.124 -1.356", "W -0.478 1.144 -2.674", "W 1.357 -3.355 -0.017", "W -1.376 -3.355 -0.025", "W 3.194 -1.103 -1.325", "W -3.214 -1.104 1.286", "W -0.469 3.370 1.288", "W -2.305 1.128 2.586", "W 0.449 3.372 -1.330", "W 2.285 1.131 -2.633", "W 3.184 1.131 2.584", "W 1.369 -1.117 3.892", "W 0.441 -3.381 2.604", "W 2.292 3.393 1.295", "W -3.210 1.134 -2.633", "W -1.387 -1.127 3.922", "W -1.377 -1.114 -3.933", "W -0.463 -3.376 -2.651", "W 1.378 -1.123 -3.956", "W -2.320 -3.376 2.594", "W 3.212 3.393 -1.337"]}, "run_times": ["r²SCAN relaxation of the perfect crystal, in the DFT code (1 atoms): 11 s on 8 vCPUs (AMD EPYC).", "a search of a boundary's structures on the learned potential PET-MAD (28 atoms): 39 s on 16 vCPUs (Intel Xeon).", "r²SCAN relaxation of a fault, with single points of it and of the perfect crystal, in the DFT code (28 atoms): 978 s on 16 vCPUs (AMD EPYC).", "a search of a guest's sites and forms on the learned potential PET-MAD (168 atoms): 76 s on 16 vCPUs (Intel Xeon).", "r²SCAN runs of the wide cell without a guest, in the DFT code, 2 runs (168 atoms): 220 to 742 s each on 16 vCPUs (AMD EPYC, Intel Xeon).", "r²SCAN relaxation and single point of a guest at one site, in the DFT code, 5 runs (169 atoms): 123 to 236 s each on one H100.", "PBEsol search for the perfect crystal's volume, in the DFT code (1 atoms): 5 s on 8 vCPUs (AMD EPYC).", "PBEsol single points on r²SCAN's structures, in the DFT code, 2 runs (169 atoms): 57 to 62 s each on one H100.", "RPBE search for the perfect crystal's volume, in the DFT code (1 atoms): 5 s on 8 vCPUs (AMD EPYC).", "RPBE single points on r²SCAN's structures, in the DFT code, 2 runs (169 atoms): 55 to 65 s each on one H100."]}